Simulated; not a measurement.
{"formula": "Ta2PdS5", "space_group": "C2/m", "property": "plasma frequency and Fermi velocity", "method": {"name": "r²SCAN", "program": "The DFT code and BoltzTraP2 26.3.1", "known_error": "In our tests on 28 metals, its plasma frequencies missed the measured ones by 13% in the median and were mostly too high, most of all in the magnets Fe and FeSn, at 1.7 and 2.6 times the measured."}, "notes": ["BoltzTraP2 interpolated the bands from 514 irreducible k-points. The sums over the Fermi surface are at 300 K, without spin–orbit coupling. The plasma frequency is Drude's, unscreened. All electrons are taken to have one mean free path λ, which isn't calculated. Correlations that make electrons heavier are left out."], "caution": "The crystal's structure or ground state is in some doubt; see the notes after the results.", "values": {"plasma_frequency_eV": 1.32, "rms_fermi_velocity_1e5_m_per_s": 1.89, "resistivity_times_mean_free_path_1e-16_ohm_m2": 64.2, "lowest_plasma_frequency_eV": 0.73, "highest_plasma_frequency_eV": 1.66, "resistivity_times_mean_free_path_along_best_axis_1e-16_ohm_m2": 36.6, "resistivity_times_mean_free_path_along_worst_axis_1e-16_ohm_m2": 165}, "structure": {"cell": {"a": 12.497, "b": 3.298, "c": 15.737, "beta": 108.23}, "sites": [["Pd", "2a", 0, 0, 0], ["Pd", "2c", 0, 0, 0.5], ["Ta", "4i", 0.1443, 0, 0.3759], ["Ta", "4i", 0.4312, 0, 0.817], ["S", "4i", 0.0799, 0, 0.8839], ["S", "4i", 0.1686, 0, 0.1189], ["S", "4i", 0.2567, 0, 0.6893], ["S", "4i", 0.3526, 0, 0.4975], ["S", "4i", 0.4929, 0, 0.3094]], "relaxed_in": "r²SCAN", "starting_structure": "a guess, made by putting other elements into another crystal's structure, and relaxing or resizing it with learned potentials"}, "ground_state": {"method": "r²SCAN", "program": "dft", "energy_above_hull_meV_per_atom": 3, "magnetic_order": "none"}, "notes_on_the_results": {"notes": ["The plasma frequency is 1.66 eV along b, 1.38 at 4° from a and 0.73 at 4° from the normal to the ab plane, with a root mean square of 1.32. On their own k-mesh, these sums have 0.36 states per eV and atom at the Fermi level.", "The resistivity times λ is 36.6 × 10⁻¹⁶ Ω m² along b, 74.8 at 11° from a and 165 at 11° from the normal to the ab plane, with a harmonic mean of 64.2.", "The remaining notes are on the crystal's structure and ground state.", "Learned potentials relaxed some other structures of this formula and put them higher, and DFT didn't calculate them, so one may still be lower."]}, "run_times": {"this_property": ["r²SCAN single point with band energies, 5 runs (16 atoms, 144 k-points): from 14 s (bands at 69 k-points) to 36 s (bands at 514 k-points) on 16 vCPUs (AMD EPYC), summing to 2.4 min.", "BoltzTraP2, band interpolation and Boltzmann transport, 3 runs (16 atoms, 4 bands): from 2 s (69 irreducible k-points) to 3 s (514 irreducible k-points) on 4 vCPUs (AMD EPYC), summing to 8 s.", "Together these used 39 vCPU-minutes."]}}